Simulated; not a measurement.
{"material": "Cmcm YSi(111) on Fm-3m PbTe(100)", "family": "metals on semiconductors and insulators", "design": {"substrate": "PbTe", "film": "YSi", "fit": 1}, "method": "One abrupt interface between two stoichiometric slabs in vacuum, at 0 K, with the film strained to the substrate. Indices are on the axes of each space group's standard setting. Each crystal was relaxed beforehand in r²SCAN+rVV10 in VASP. The learned potential PET-MAD ranked its faces and endings, and with D3 chose the arrangement, and but for magnetic metals and some other magnets set the film's thinning and inner displacements and each slab's far face, which DFT holds as they are. r²SCAN+rVV10 in our DFT code (PAW, 480 eV, dipole correction) relaxed up to 6 Å on each side of the interface, and the same atoms of each slab alone, for up to three pairs of endings. The values are those of the pair with the highest work of separation less the cost of its two cuts, which is the potential's less what the bare slabs gain in DFT. Band edges are those of the unstrained bulk crystals in HSE06, plus any spin–orbit shift, lined up by the atoms' potentials in each slab's middle, and followed to the interface along any field there. The spin–orbit shifts of PbTe are HSE06's own, on that build. They're how far the whole zone's edges move, against the mean potential, when the coupling is turned on.", "check_against_measurements": {"summary": "The barriers were compared with published measurements on 249 pairs, whatever face was measured and with a pair's two barriers related by its measured gap, and were 0.45 eV off for electrons and 0.53 for holes (root mean square), with the largest misses on wide gaps. Their differences between two substrates under one metal beat predicting none, though for electrons only narrowly without the gaps of over 5 eV, but those between two metals on one substrate didn't: they were 0.44 eV off against 0.38, though 70% of those measured at 0.2 eV or more had the right sign. The works were compared with those of 62 pairs, mostly from liquid drops on ceramics or glass and then raised by 28% (the median by which the solid metals' calculated surface energies exceed their liquids' measured surface tensions), and were 0.76 J/m² too high on average, most of all on nitrides, SiC and diamond, and their differences were worse than predicting none (1.04 against 0.54 J/m²). The dipole is unchecked. Where two metals' barriers were calculated to differ by 0.65 eV or more, the measured difference was typically a third of that, so a ranking of metals is the calculation's, and may not hold in real contacts. The 25 electron barriers that were calculated at 0.6 eV or less, with 1.5 eV or more for holes, were 0.5 eV too low on average. About a fifth of the library was added after this comparison: most of its magnets, ordered alloys and semimetals, every crystal of over 24 atoms, and those with Pr, Nd or a noble gas. Eleven electron barriers with those metals, seven of them Cr's, were then 0.77 eV off, or 0.43 without Cr on BN, which was 2.2 eV too low. Three more were stopped unfinished.", "properties": {"electron barrier": {"bar": "missed, with an error in a change of substrate of 0.63 eV, against a bar of 0.40 and 1.31 for predicting no change", "least_change_taken_as_resolved": "0.65 eV"}, "hole barrier": {"bar": "missed, with an error in a change of substrate of 0.80 eV, against a bar of 0.40 and 1.71 for predicting no change", "least_change_taken_as_resolved": "0.8 eV"}}, "failed": {"a barrier's change between two metals on one substrate": "an error of 0.44 eV, against a bar of 0.40 and 0.38 for predicting no change", "work of separation": "an error in a change of 1.04 J/m², against a bar of 0.45 and 0.54 for predicting no change"}}, "known_limit": "Against measurements of liquid metals on crystals with a gap, this method's works of separation did worse than predicting no change. They are those of ideal, clean faces, and can be many times the measured ones, above all on diamond, SiC and nitrides. Our DFT code often warns that a k-mesh, which is shifted off Γ, lacks the crystal's symmetry. For 107 bulk crystals with that warning, the HSE06 gaps were within 0.1 eV of VASP's. Its effect on the slabs is untested.", "warnings": ["Nothing tests how far the two crystals would react in time, or whether this interface could be grown. Other faces, endings or oxygen contents can give very different values."], "caution": "Some of these results are doubtful; see the notes after them.", "substrate": {"formula": "PbTe", "space_group": "Fm-3m", "lattice_lengths_A": [6.508, 6.508, 6.508], "face": "(100)", "cells_in_the_ending": 1, "outer_planes_before_relaxing": "PbTe, PbTe at 3.3 Å", "on_the_relaxed_bare_face": "each element's outermost atom lies at a depth of 0.0 Å for Te and 0.2 Å for Pb", "hse06_gap_eV": 0.2, "r2scan_rvv10_gap_without_spin_orbit_coupling_eV": 1.03, "spin_orbit_coupling_included": true, "bare_ionisation_energy_eV": 4.7, "bare_electron_affinity_eV": 4.5}, "film": {"formula": "YSi", "space_group": "Cmcm", "lattice_lengths_A": [4.276, 10.526, 3.837], "face": "(111)", "cells_in_the_ending": 1, "outer_planes_before_relaxing": "YSi, YSi at 0.9 Å, YSi at 2.8 Å", "on_the_relaxed_bare_face": "each element's outermost atom lies at a depth of 0.0 Å for Si and 0.2 Å for Y", "note": "The lattice lengths are the unstrained crystal's, and the bare levels the strained film's.", "bare_work_function_eV": 3.67}, "fit": "4 cells of YSi(111) on 6 of PbTe(100), with [3-1-2] along [011], in 127.1 Å² and 164 atoms; the film is strained by +1.3% and +0.1% in the plane and −0.1% along its normal", "values": {"electron_barrier_eV": null, "hole_barrier_eV": null, "work_of_separation_J_per_m2": 1.07, "shortest_distance_across_A": 2.82, "interface_dipole_eV": null}, "standard_errors": {"electron_barrier_eV": null, "hole_barrier_eV": null, "interface_dipole_eV": null}, "definitions": {"electron_barrier_eV": "The substrate's conduction edge less the Fermi level.", "hole_barrier_eV": "The Fermi level less the substrate's valence edge.", "work_of_separation_J_per_m2": "The energy to part the interface into two relaxed slabs, with the film still strained.", "shortest_distance_across_A": "The shortest distance between an atom of the substrate and one of the film.", "interface_dipole_eV": "How far joining raises the film's levels against the substrate's, from where a common vacuum level puts them.", "standard_errors": "Rough allowances for tied endings, a field in a slab, charge in r²SCAN's bands or a semimetal's gap on the k-mesh. They aren't statistical, and leave out the method's own error."}, "search": ["the learned potential PET-MAD, with D3's dispersion, relaxed 32 placings, and has a work of separation of 1.14 J/m² for this one", "PbTe ends, before relaxing and in one cell of its face, in PbTe, PbTe at 3.3 Å", "YSi ends, before relaxing and in one cell of its face, in YSi, YSi at 0.9 Å, YSi at 2.8 Å"], "other_endings": [], "bonding": "shortest distance across 2.82 Å (Si–Pb, the film's atom first); contacts within 1.17 times their covalent radii and 0.7 Å of both atoms' shortest: Si–Pb 3.9 per nm² at 2.82–3.00 Å, Y–Te 6.3 per nm² at 3.02–3.35 Å, Y–Pb 3.1 per nm² at 3.46–3.81 Å", "structure": {"cell_A": [[9.203, 0.0, 0.0], [0.0, 13.805, 0.0], [0.0, 0.0, 48.0]], "symbols": "Pb Te Pb Te Pb Te Pb Te Pb Te Pb Te Pb Te Pb Te Pb Te Pb Te Pb Te Pb Te Pb Te Pb Te Pb Te Pb Te Pb Te Pb Te Pb Te Pb Te Pb Te Pb Te Pb Te Pb Te Pb Te Pb Te Pb Te Pb Te Pb Te Pb Te Pb Te Pb Te Pb Te Pb Te Pb Te Pb Te Pb Te Pb Te Pb Te Pb Te Pb Te Pb Te Si Y Y Si Si Y Y Si Si Y Y Si Si Y Y Si Si Y Y Si Si Y Y Si Si Y Y Si Si Y Y Si Si Y Y Si Si Y Y Si Si Y Y Si Si Y Y Si Si Y Y Si Si Y Y Si Si Y Y Si Si Y Y Si Si Y Y Si Si Y Y Si Si Y Y Si Si Y Y Si", "substrate_atoms": 84, "positions_from_the_learned_potential_A": [[9.2, 0.01, 7.12], [2.3, 2.3, 6.97], [2.3, 2.3, 10.1], [9.2, 13.8, 10.19], [0.0, 0.0, 13.49], [2.3, 2.3, 13.49], [2.3, 2.3, 16.74], [0.0, 0.0, 16.74], [0.0, 0.0, 20.0], [2.3, 2.3, 20.0], [2.35, 2.3, 23.22], [0.01, 0.02, 23.24], [9.06, 0.31, 26.52], [2.58, 2.05, 26.83], [9.2, 4.61, 7.12], [2.3, 6.9, 6.97], [2.3, 6.9, 10.1], [9.2, 4.6, 10.19], [0.0, 4.6, 13.49], [2.3, 6.9, 13.49], [2.3, 6.9, 16.74], [0.0, 4.6, 16.74], [0.0, 4.6, 20.0], [2.3, 6.9, 20.0], [2.26, 6.85, 23.14], [0.0, 4.59, 23.23], [0.05, 4.33, 27.33], [2.36, 6.96, 26.32], [9.2, 9.21, 7.12], [2.3, 11.51, 6.97], [2.3, 11.5, 10.1], [9.2, 9.2, 10.19], [0.0, 9.2, 13.49], [2.3, 11.5, 13.49], [2.3, 11.5, 16.74], [0.0, 9.2, 16.74], [0.0, 9.2, 20.0], [2.3, 11.5, 20.0], [2.3, 11.52, 23.22], [0.01, 9.2, 23.1], [0.03, 9.15, 26.48], [2.12, 11.47, 26.81], [4.6, 0.01, 7.12], [6.9, 2.3, 6.97], [6.91, 2.3, 10.1], [4.6, 13.8, 10.19], [4.6, 0.0, 13.49], [6.9, 2.3, 13.49], [6.9, 2.3, 16.74], [4.6, 0.0, 16.74], [4.6, 0.0, 20.0], [6.9, 2.3, 20.0], [6.88, 2.34, 23.19], [4.6, 13.78, 23.14], [4.65, 13.45, 26.52], [6.57, 2.12, 26.44], [4.6, 4.61, 7.12], [6.9, 6.9, 6.97], [6.91, 6.9, 10.1], [4.6, 4.6, 10.19], [4.6, 4.6, 13.49], [6.9, 6.9, 13.49], [6.9, 6.9, 16.74], [4.6, 4.6, 16.74], [4.6, 4.6, 20.0], [6.9, 6.9, 20.0], [6.98, 6.86, 23.26], [4.61, 4.61, 23.12], [4.59, 4.77, 26.56], [6.85, 7.03, 26.63], [4.6, 9.21, 7.12], [6.9, 11.51, 6.97], [6.91, 11.5, 10.1], [4.6, 9.2, 10.19], [4.6, 9.2, 13.49], [6.9, 11.5, 13.49], [6.9, 11.5, 16.74], [4.6, 9.2, 16.74], [4.6, 9.2, 20.0], [6.9, 11.5, 20.0], [6.93, 11.47, 23.21], [4.61, 9.23, 23.29], [4.5, 9.13, 26.51], [7.14, 11.5, 26.48], [2.91, 6.06, 41.03], [5.64, 4.82, 40.78], [0.18, 4.86, 40.23], [2.93, 3.75, 40.17], [4.61, 3.86, 38.27], [2.73, 6.15, 38.09], [1.78, 2.77, 37.51], [9.09, 5.02, 37.33], [1.6, 5.2, 35.55], [4.29, 4.02, 35.37], [3.35, 7.54, 34.77], [1.45, 2.9, 34.58], [3.16, 3.06, 32.8], [1.28, 5.35, 32.63], [4.92, 5.39, 32.08], [3.06, 7.7, 31.84], [0.16, 4.37, 30.13], [2.83, 3.17, 29.81], [1.97, 6.68, 29.29], [4.65, 5.43, 29.29], [2.91, 12.96, 41.03], [5.64, 11.72, 40.78], [0.18, 11.77, 40.23], [2.93, 10.65, 40.17], [4.61, 10.77, 38.27], [2.73, 13.05, 38.09], [1.78, 9.67, 37.51], [9.09, 11.93, 37.33], [1.6, 12.1, 35.55], [4.29, 10.92, 35.37], [3.35, 0.64, 34.77], [1.45, 9.81, 34.58], [3.16, 9.98, 32.76], [1.28, 12.24, 32.61], [4.92, 12.3, 32.06], [3.03, 0.78, 31.87], [0.1, 11.26, 30.07], [2.87, 10.16, 29.75], [2.02, 13.64, 29.16], [4.74, 12.51, 29.24], [7.51, 9.51, 41.03], [1.04, 8.27, 40.78], [4.78, 8.32, 40.23], [7.53, 7.2, 40.17], [0.0, 7.32, 38.27], [7.33, 9.6, 38.09], [6.38, 6.22, 37.51], [4.49, 8.48, 37.33], [6.2, 8.65, 35.55], [8.9, 7.47, 35.37], [7.95, 10.99, 34.77], [6.05, 6.35, 34.58], [7.75, 6.53, 32.78], [5.87, 8.79, 32.59], [0.32, 8.84, 32.07], [7.64, 11.13, 31.85], [4.69, 7.81, 29.98], [7.46, 6.62, 29.76], [6.59, 10.17, 29.2], [0.09, 8.98, 29.26], [7.51, 2.61, 41.03], [1.04, 1.37, 40.78], [4.78, 1.41, 40.23], [7.53, 0.3, 40.17], [0.0, 0.41, 38.27], [7.33, 2.7, 38.09], [6.38, 13.12, 37.51], [4.49, 1.57, 37.33], [6.2, 1.75, 35.55], [8.9, 0.57, 35.37], [7.95, 4.09, 34.77], [6.05, 13.26, 34.58], [7.77, 13.41, 32.78], [5.88, 1.89, 32.65], [0.31, 1.94, 32.07], [7.62, 4.23, 31.88], [4.74, 0.92, 30.14], [7.49, 13.55, 29.81], [6.58, 3.2, 29.33], [0.02, 2.03, 29.28]], "relaxed_positions_A": [[9.2, 0.01, 7.12], [2.3, 2.3, 6.97], [2.3, 2.3, 10.1], [9.2, 13.8, 10.19], [0.0, 0.0, 13.49], [2.3, 2.3, 13.49], [2.3, 2.3, 16.74], [0.0, 0.0, 16.74], [0.0, 0.0, 20.0], [2.3, 2.3, 20.0], [2.35, 2.3, 23.19], [0.03, 0.02, 23.28], [9.09, 0.21, 26.48], [2.61, 2.08, 26.77], [9.2, 4.61, 7.12], [2.3, 6.9, 6.97], [2.3, 6.9, 10.1], [9.2, 4.6, 10.19], [0.0, 4.6, 13.49], [2.3, 6.9, 13.49], [2.3, 6.9, 16.74], [0.0, 4.6, 16.74], [0.0, 4.6, 20.0], [2.3, 6.9, 20.0], [2.25, 6.85, 23.11], [0.02, 4.57, 23.26], [0.19, 4.21, 27.21], [2.29, 6.88, 26.3], [9.2, 9.21, 7.12], [2.3, 11.51, 6.97], [2.3, 11.5, 10.1], [9.2, 9.2, 10.19], [0.0, 9.2, 13.49], [2.3, 11.5, 13.49], [2.3, 11.5, 16.74], [0.0, 9.2, 16.74], [0.0, 9.2, 20.0], [2.3, 11.5, 20.0], [2.31, 11.5, 23.2], [0.02, 9.19, 23.11], [0.05, 9.17, 26.46], [2.18, 11.47, 26.78], [4.6, 0.01, 7.12], [6.9, 2.3, 6.97], [6.91, 2.3, 10.1], [4.6, 13.8, 10.19], [4.6, 0.0, 13.49], [6.9, 2.3, 13.49], [6.9, 2.3, 16.74], [4.6, 0.0, 16.74], [4.6, 0.0, 20.0], [6.9, 2.3, 20.0], [6.88, 2.33, 23.18], [4.61, 13.77, 23.16], [4.69, 13.47, 26.51], [6.68, 2.18, 26.46], [4.6, 4.61, 7.12], [6.9, 6.9, 6.97], [6.91, 6.9, 10.1], [4.6, 4.6, 10.19], [4.6, 4.6, 13.49], [6.9, 6.9, 13.49], [6.9, 6.9, 16.74], [4.6, 4.6, 16.74], [4.6, 4.6, 20.0], [6.9, 6.9, 20.0], [6.98, 6.87, 23.24], [4.62, 4.61, 23.14], [4.62, 4.8, 26.55], [6.92, 6.99, 26.66], [4.6, 9.21, 7.12], [6.9, 11.51, 6.97], [6.91, 11.5, 10.1], [4.6, 9.2, 10.19], [4.6, 9.2, 13.49], [6.9, 11.5, 13.49], [6.9, 11.5, 16.74], [4.6, 9.2, 16.74], [4.6, 9.2, 20.0], [6.9, 11.5, 20.0], [6.91, 11.46, 23.19], [4.62, 9.2, 23.3], [4.47, 9.06, 26.52], [7.11, 11.46, 26.45], [2.84, 6.11, 41.06], [5.58, 4.87, 40.82], [0.11, 4.92, 40.26], [2.86, 3.8, 40.2], [4.54, 3.92, 38.3], [2.66, 6.2, 38.13], [1.71, 2.82, 37.55], [9.02, 5.08, 37.36], [1.53, 5.25, 35.58], [4.23, 4.07, 35.4], [3.29, 7.59, 34.8], [1.38, 2.95, 34.62], [3.1, 3.09, 32.81], [1.22, 5.37, 32.66], [4.88, 5.41, 32.1], [3.01, 7.71, 31.87], [0.13, 4.4, 30.07], [2.84, 3.17, 29.8], [1.96, 6.68, 29.3], [4.65, 5.45, 29.33], [2.84, 13.01, 41.06], [5.58, 11.77, 40.82], [0.11, 11.82, 40.26], [2.86, 10.7, 40.2], [4.54, 10.82, 38.3], [2.66, 13.1, 38.13], [1.71, 9.72, 37.55], [9.02, 11.98, 37.36], [1.53, 12.15, 35.58], [4.23, 10.97, 35.4], [3.29, 0.69, 34.8], [1.38, 9.86, 34.62], [3.11, 10.01, 32.78], [1.23, 12.27, 32.63], [4.89, 12.32, 32.07], [2.98, 0.78, 31.89], [0.09, 11.29, 30.07], [2.85, 10.17, 29.78], [2.02, 13.64, 29.19], [4.75, 12.51, 29.24], [7.44, 9.56, 41.06], [0.97, 8.32, 40.82], [4.71, 8.37, 40.26], [7.46, 7.25, 40.2], [-0.06, 7.37, 38.3], [7.27, 9.65, 38.13], [6.31, 6.27, 37.55], [4.42, 8.53, 37.36], [6.13, 8.7, 35.58], [8.83, 7.52, 35.4], [7.89, 11.04, 34.8], [5.98, 6.41, 34.62], [7.69, 6.54, 32.8], [5.82, 8.82, 32.62], [0.29, 8.86, 32.08], [7.6, 11.14, 31.87], [4.68, 7.84, 30.0], [7.43, 6.65, 29.78], [6.6, 10.18, 29.22], [0.1, 9.0, 29.28], [7.44, 2.66, 41.06], [0.97, 1.42, 40.82], [4.71, 1.46, 40.26], [7.46, 0.35, 40.2], [-0.06, 0.47, 38.3], [7.27, 2.75, 38.13], [6.31, 13.17, 37.55], [4.42, 1.62, 37.36], [6.13, 1.8, 35.58], [8.83, 0.62, 35.4], [7.89, 4.14, 34.8], [5.98, 13.31, 34.62], [7.72, 13.45, 32.8], [5.82, 1.92, 32.68], [0.28, 1.98, 32.08], [7.57, 4.24, 31.92], [4.71, 0.92, 30.16], [7.47, 13.56, 29.84], [6.56, 3.21, 29.35], [0.05, 2.04, 29.28]], "largest_force_eV_per_A": 0.053}, "notes_on_the_results": {"warnings": ["Spin–orbit coupling may close or invert PbTe's gap, so its edges may be out by a few tenths of an eV.", "The comparison with measurements had no search of the whole zone, and took every spin–orbit shift from r²SCAN, so it doesn't test how the edges of PbTe are found here."], "why_null": "Values of electron_barrier_eV, hole_barrier_eV and interface_dipole_eV that aren't known to be sound are left out."}, "run_times": ["structure search with the learned potential PET-MAD and D3 (164 atoms): 166 s on 16 vCPUs (Intel Xeon).", "r²SCAN+rVV10 potentials and edges of a bulk crystal in our DFT code (2 atoms): 8 s on 16 vCPUs (Intel Xeon).", "HSE06 band edges of a bulk crystal in our DFT code (2 atoms): 7 s on 16 vCPUs (AMD EPYC).", "r²SCAN+rVV10 relaxation of a slab in our DFT code, 3 runs (80 to 164 atoms): 40 to 470 s each on 16 vCPUs (AMD EPYC).", "r²SCAN+rVV10 single point of a slab in our DFT code, 3 runs (80 to 164 atoms): 28 to 326 s each on 16 vCPUs (AMD EPYC).", "HSE06 band edges of PbTe, at listed points and over the zone, in our DFT code (2 atoms): 8 s on 16 vCPUs (AMD EPYC).", "HSE06 band edges of PbTe over the zone, without and with spin–orbit coupling, each started from r²SCAN, in our DFT code (2 atoms): 23 s on 16 vCPUs (Intel Xeon)."]}